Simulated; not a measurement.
{"series": "Paramagnetic pairs with a vacancy of C in 4H-SiC, at the charge +2", "what_changes": "its partner (a small v is a vacancy)", "about": "These values are gathered from the members' own records, and the series may have further members that aren't given here. A pair of members is compared in the methods that have both. The methods disagree on it if two put it in opposite orders, each by more than any stated margin, and it's otherwise too close to tell if one is within that margin. Signs are counted likewise. A percentage is null where the mean size is within the margin. Agreement between methods doesn't show that they're right.", "quantities": [{"quantity": "the principal hyperfine coupling of ¹³C, for the shell and along the axis where it's largest in HSE06, in MHz", "methods_and_checks": ["These are calculated by DFT in VASP, in HSE06, a dielectric-dependent PBE0, r²SCAN and PBEsol, all at HSE06's static structure, with no spin–orbit coupling. Even in the hybrids, a small isotropic part can be off by tens of per cent or more for that reason, as each record's tests on radicals show. Each cell has one k-point. For the same spin density a coupling goes as 1/S. Against measured couplings, HSE06's median error in size was 7% for nuclei other than transition-metal guests' own, which passed our check, and 39% for those, which missed it: d³ and d⁵ ions were too small, and the d⁷ and d⁸ ions of Co, Ni and Cu too large."], "members": [{"member": "As_Si, S = 1/2", "note": "on the hexagonal site of C and the hexagonal site of Si", "HSE06": 24.6, "DD-PBE0": 24.4, "r²SCAN": 29.7, "PBEsol": 23.4}, {"member": "Cl_C, S = 1/2", "note": "on the quasi-cubic site of C and the quasi-cubic site of C", "HSE06": 53.2, "DD-PBE0": 51.7, "r²SCAN": 56.9, "PBEsol": 48.5}, {"member": "F_C, S = 1/2", "note": "on the quasi-cubic site of C and the quasi-cubic site of C", "HSE06": 45.0, "DD-PBE0": 43.8, "r²SCAN": 48.0, "PBEsol": 41.2}, {"member": "P_C, S = 1/2", "note": "on the quasi-cubic site of C and the quasi-cubic site of C", "HSE06": 30.1, "DD-PBE0": 29.6, "r²SCAN": 33.0, "PBEsol": 28.8}, {"member": "P_Si, S = 1/2", "note": "on the quasi-cubic site of C and the quasi-cubic site of Si", "HSE06": 31.3, "DD-PBE0": 31.0, "r²SCAN": 35.8, "PBEsol": 30.5}, {"member": "V_Si, S = 1/2", "note": "on the hexagonal site of C and the quasi-cubic site of Si. In PBEsol this coupling differs between the one k-point and a mesh by 10% of the larger.", "HSE06": -26.0, "DD-PBE0": -19.7, "r²SCAN": -21.9, "PBEsol": -12.8}], "agreement": {"margin": 1.0, "all methods": {"on_each_member's_sign": {"agree": 6, "disagree": 0}, "on_each_pair's_order": {"agree": 15, "disagree": 0}}, "DD-PBE0 against HSE06": {"on_each_member's_sign": {"agree": 6, "disagree": 0}, "on_each_pair's_order": {"agree": 15, "disagree": 0}, "mean_difference": 0.433, "mean_absolute_difference_as_percent_of_the_mean_size": 4.8, "mean_absolute_difference_in_changes_between_members_as_percent_of_their_mean_size": 9.2}, "r²SCAN against HSE06": {"on_each_member's_sign": {"agree": 6, "disagree": 0}, "on_each_pair's_order": {"agree": 15, "disagree": 0}, "mean_difference": 3.88, "mean_absolute_difference_as_percent_of_the_mean_size": 11.1, "mean_absolute_difference_in_changes_between_members_as_percent_of_their_mean_size": 3.5}, "PBEsol against HSE06": {"on_each_member's_sign": {"agree": 6, "disagree": 0}, "on_each_pair's_order": {"agree": 15, "disagree": 0}, "mean_difference": 0.233, "mean_absolute_difference_as_percent_of_the_mean_size": 11.9, "mean_absolute_difference_in_changes_between_members_as_percent_of_their_mean_size": 21.5}}}, {"quantity": "the principal hyperfine coupling of ²⁹Si, for the shell and along the axis where it's largest in HSE06, in MHz", "methods_and_checks": ["These are calculated by DFT in VASP, in HSE06, a dielectric-dependent PBE0, r²SCAN and PBEsol, all at HSE06's static structure, with no spin–orbit coupling. Even in the hybrids, a small isotropic part can be off by tens of per cent or more for that reason, as each record's tests on radicals show. Each cell has one k-point. For the same spin density a coupling goes as 1/S. Against measured couplings, HSE06's median error in size was 7% for nuclei other than transition-metal guests' own, which passed our check, and 39% for those, which missed it: d³ and d⁵ ions were too small, and the d⁷ and d⁸ ions of Co, Ni and Cu too large."], "members": [{"member": "As_Si, S = 1/2", "note": "on the hexagonal site of C and the hexagonal site of Si", "HSE06": -71.1, "DD-PBE0": -68.7, "r²SCAN": -87.0, "PBEsol": -65.2}, {"member": "Cl_C, S = 1/2", "note": "on the quasi-cubic site of C and the quasi-cubic site of C", "HSE06": -312.0, "DD-PBE0": -298.0, "r²SCAN": -325.0, "PBEsol": -271.0}, {"member": "F_C, S = 1/2", "note": "on the quasi-cubic site of C and the quasi-cubic site of C", "HSE06": -316.0, "DD-PBE0": -301.0, "r²SCAN": -330.0, "PBEsol": -273.0}, {"member": "P_C, S = 1/2", "note": "on the quasi-cubic site of C and the quasi-cubic site of C", "HSE06": -188.0, "DD-PBE0": -187.0, "r²SCAN": -205.0, "PBEsol": -187.0}, {"member": "P_Si, S = 1/2", "note": "on the quasi-cubic site of C and the quasi-cubic site of Si", "HSE06": -56.9, "DD-PBE0": -56.1, "r²SCAN": -66.9, "PBEsol": -55.9}, {"member": "V_Si, S = 1/2", "note": "on the hexagonal site of C and the quasi-cubic site of Si", "HSE06": -30.7, "DD-PBE0": -31.8, "r²SCAN": -33.8, "PBEsol": -32.6}], "agreement": {"margin": 1.0, "all methods": {"on_each_member's_sign": {"agree": 6, "disagree": 0}, "on_each_pair's_order": {"agree": 15, "disagree": 0}}, "DD-PBE0 against HSE06": {"on_each_member's_sign": {"agree": 6, "disagree": 0}, "on_each_pair's_order": {"agree": 15, "disagree": 0}, "mean_difference": 5.35, "mean_absolute_difference_as_percent_of_the_mean_size": 3.5, "mean_absolute_difference_in_changes_between_members_as_percent_of_their_mean_size": 5.3}, "r²SCAN against HSE06": {"on_each_member's_sign": {"agree": 6, "disagree": 0}, "on_each_pair's_order": {"agree": 15, "disagree": 0}, "mean_difference": -12.2, "mean_absolute_difference_as_percent_of_the_mean_size": 7.5, "mean_absolute_difference_in_changes_between_members_as_percent_of_their_mean_size": 3.8}, "PBEsol against HSE06": {"on_each_member's_sign": {"agree": 6, "disagree": 0}, "on_each_pair's_order": {"agree": 15, "disagree": 0}, "mean_difference": 15.0, "mean_absolute_difference_as_percent_of_the_mean_size": 9.6, "mean_absolute_difference_in_changes_between_members_as_percent_of_their_mean_size": 15.1}}}]}